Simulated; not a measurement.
{"property": "wetting of a surface by a metal: the energies of its first pseudomorphic layers", "metal": "Mo", "substrate": "W(100)", "series": ["Whole layers on W(100), by the metal", "Whole layers of Mo, by the substrate"], "slab": "The slab was cut from the bulk crystal, and its lowest 2 atoms are held. Its cell has 10 atoms.", "method": "Plane-wave PAW DFT, with a dipole correction, a 15×15 k-mesh and 0.15 eV of Gaussian smearing, from which the energies are extrapolated to none. r²SCAN+rVV10 (cutoff 450 eV) chose the structures. PBEsol (420 eV), rev-vdW-DF2 (420 eV) and RPBE (420 eV) relaxed those again wherever they give a value, with no wider search. Each of these has its own lattice constant. In the DFT code each final energy had a search for lower electronic states with collinear spins, which doesn't try every magnetic order. There is no spin–orbit, zero-point or thermal term, and no vibrations were calculated. The free atom is in each method's lowest state, which needn't be the real atom's.", "search": "Each layer has one atom in the face's smallest cell. It was relaxed from each deep hollow of the best stack so far. Each method then relaxed the best again from a shifted start with no symmetry, while the other places may be saddles. The buried layer began as the first, with its atom and the substrate's top one swapped. The face's smallest cell allows nothing with a longer period, such as a slightly denser or looser layer, a dislocation, a ripple, or an alloy or antiferromagnetic order within a layer, any of which could lie lower. The clean face is unreconstructed too, which favours wetting where the real one reconstructs.", "definitions": "A layer's energy is the best stack's with it less the best without it, for each atom, over the unstrained bulk metal. If the first is negative, a whole layer is lower than large islands on this bare surface, so the metal wets it in equilibrium. If it's positive, this pseudomorphic layer alone doesn't wet.", "known_errors": "This method missed our own mark against measurements. In r²SCAN+rVV10 the first layer's sign gave the observed growth in 29 of 35 pairs, and wrongly said 'wets' in 1 and 'does not wet' in 5, while guessing that metals alone are wetted gets 29. Most of the latter misses are cobalt's. Real growth needn't be in equilibrium, and no nitride or carbide was among those pairs. On twelve of their own faces, metals' layers, which should be zero, were within 0.04 eV of it (about 1% of their cohesive energies). The smallest cell can hold a layer that isn't stable. Growing a stack layer by layer can miss a lower one. ", "doubts": ["Some of these results are doubtful; see the notes after them."], "layers'_energies_over_the_bulk_metal_eV": {"layer 1": {"r²SCAN+rVV10": -0.55, "PBEsol": -0.47, "rev-vdW-DF2": -0.44, "RPBE": -0.49}, "layer 2": {"r²SCAN+rVV10": -0.01, "PBEsol": -0.01, "rev-vdW-DF2": 0.0, "RPBE": -0.01}, "layer 3": {"r²SCAN+rVV10": -0.03, "PBEsol": -0.02, "rev-vdW-DF2": -0.02, "RPBE": -0.02}}, "agreement_on_the_sign": {"layer 1": "all 4 methods agree", "layer 2": "too close to tell, as a value is within 0.04 eV of zero", "layer 3": "too close to tell, as a value is within 0.04 eV of zero"}, "first_layer's_change_of_the_surface_energy_J_per_m2": {"r²SCAN+rVV10": -0.88, "PBEsol": -0.75, "rev-vdW-DF2": -0.71, "RPBE": -0.77}, "first_layer's_binding_against_free_atoms_eV": {"r²SCAN+rVV10": 6.54, "PBEsol": 7.59, "rev-vdW-DF2": 7.2, "RPBE": 6.15}, "first_layer_buried_under_the_substrate's_top_layer_over_lying_on_it_eV": {"r²SCAN+rVV10": 0.5, "PBEsol": 0.43, "rev-vdW-DF2": 0.41, "RPBE": 0.45}, "free_atom's_unpaired_electrons": {"r²SCAN+rVV10": 6.0, "PBEsol": 6.0, "rev-vdW-DF2": 6.0, "RPBE": 6.0}, "bulk_metal_cohesive_energy_eV": {"r²SCAN+rVV10": 5.99, "PBEsol": 7.12, "rev-vdW-DF2": 6.76, "RPBE": 5.65}, "in_r²SCAN+rVV10": {"surface_cell_ang": [[3.162, 0.0], [0.0, 3.162]], "bulk_metal": "bcc, with a = 3.143 Å", "principal_strains_of_the_layers_percent": {"against its own bcc (100)": [0.6, 0.6]}, "clean_slab": {"work_function_eV": 4.2}, "with 1 layer": {"neighbours_beneath_from_the_first_layer_up": ["4 W at 2.63 Å and 1 W at 3.02 Å, and straight above W at a depth of 3.02 Å"], "bader_charges_from_the_first_layer_up_e": [-0.11], "Hirshfeld_moments_from_the_first_layer_up_muB": [0.0], "top_layer's_d_band_centre_within_-10_to_8_eV_of_the_Fermi_level_eV": 0.1, "work_function_eV": 3.89, "atoms_ang": ["W 0.000 0.000 2.000", "W 1.581 1.581 3.581", "W 0.000 0.000 5.155", "W 1.581 1.581 6.735", "W 0.000 0.000 8.312", "W 1.581 1.581 9.897", "W 0.000 0.000 11.467", "W 1.581 1.581 13.058", "W 0.000 0.000 14.615", "W 1.581 1.581 16.239", "Mo 3.162 3.162 17.631"]}, "with 2 layers": {"neighbours_beneath_from_the_first_layer_up": ["4 W at 2.76 Å and 1 W at 3.18 Å, and straight above W at a depth of 3.18 Å", "4 Mo at 2.62 Å and 1 W at 2.98 Å, and straight above W at a depth of 2.98 Å"], "bader_charges_from_the_first_layer_up_e": [0.12, -0.13], "Hirshfeld_moments_from_the_first_layer_up_muB": [-0.01, 0.04], "top_layer's_d_band_centre_within_-10_to_8_eV_of_the_Fermi_level_eV": 0.04, "work_function_eV": 3.9, "atoms_ang": ["W 0.000 0.000 2.000", "W 1.581 1.581 3.581", "W 0.000 0.000 5.153", "W 1.581 1.581 6.735", "W 0.000 0.000 8.308", "W 1.581 1.581 9.897", "W 0.000 0.000 11.474", "W 1.581 1.581 13.051", "W 0.000 0.000 14.635", "W 1.581 1.581 16.200", "Mo 3.162 3.162 17.811", "Mo 4.742 4.742 19.184"]}, "with 3 layers": {"neighbours_beneath_from_the_first_layer_up": ["4 W at 2.72 Å and 1 W at 3.14 Å, and straight above W at a depth of 3.14 Å", "4 Mo at 2.76 Å and 1 W at 3.17 Å, and straight above W at a depth of 3.17 Å", "4 Mo at 2.62 Å and 1 Mo at 2.99 Å, and straight above Mo at a depth of 2.99 Å"], "bader_charges_from_the_first_layer_up_e": [0.1, 0.1, -0.14], "Hirshfeld_moments_from_the_first_layer_up_muB": [-0.01, 0.01, -0.04], "top_layer's_d_band_centre_within_-10_to_8_eV_of_the_Fermi_level_eV": 0.09, "work_function_eV": 3.89, "atoms_ang": ["W 0.000 0.000 2.000", "W 1.581 1.581 3.581", "W 0.000 0.000 5.154", "W 1.581 1.581 6.735", "W 0.000 0.000 8.310", "W 1.581 1.581 9.894", "W 0.000 0.000 11.472", "W 1.581 1.581 13.061", "W 0.000 0.000 14.627", "W 1.581 1.581 16.224", "Mo 3.162 3.162 17.769", "Mo 4.742 4.742 19.392", "Mo 6.323 6.323 20.756"]}, "with the buried layer": {"top_atoms_ang": ["W 1.581 1.581 13.057", "W 0.000 0.000 14.624", "Mo 1.581 1.581 16.234", "W 3.162 3.162 17.606"]}}, "notes_on_the_results": {"doubts": ["The clean slab is magnetic in r²SCAN+rVV10, which may be an artefact, and the energies there include whatever of that magnetism the metal quenches."]}, "run_times": ["r²SCAN+rVV10 relaxation of a bulk metal in the DFT code, 2 runs (1 atoms): 9 s each on 8 vCPUs (AMD EPYC).", "r²SCAN+rVV10 relaxation of a clean slab (10 atoms): 188 s on 16 vCPUs (AMD EPYC).", "r²SCAN+rVV10 relaxation of whole layers, with the search for lower states, in the DFT code, 4 runs (11 to 13 atoms): 253 to 480 s each on 8 vCPUs (AMD EPYC).", "r²SCAN+rVV10 relaxation of whole layers from a shifted start, with no symmetry, in the DFT code, 8 runs (11 to 13 atoms): 157 to 453 s each on 8 vCPUs (AMD EPYC).", "PBEsol relaxation of a bulk metal in the DFT code, 2 runs (1 atoms): 7 to 8 s each on 8 vCPUs (AMD EPYC).", "PBEsol relaxation of a clean slab (10 atoms): 10 s on 16 vCPUs (AMD EPYC).", "PBEsol relaxation of whole layers, with the search for lower states, in the DFT code, 4 runs (11 to 13 atoms): 82 to 104 s each on 8 vCPUs (AMD EPYC).", "PBEsol relaxation of whole layers from a shifted start, with no symmetry, in the DFT code, 4 runs (11 to 13 atoms): 40 to 79 s each on 8 vCPUs (AMD EPYC).", "rev-vdW-DF2 relaxation of a bulk metal in the DFT code, 2 runs (1 atoms): 7 to 12 s each on 8 vCPUs (AMD EPYC).", "rev-vdW-DF2 relaxation of a clean slab (10 atoms): 11 s on 16 vCPUs (AMD EPYC).", "rev-vdW-DF2 relaxation of whole layers, with the search for lower states, in the DFT code, 4 runs (11 to 13 atoms): 90 to 116 s each on 8 vCPUs (AMD EPYC).", "rev-vdW-DF2 relaxation of whole layers from a shifted start, with no symmetry, in the DFT code, 4 runs (11 to 13 atoms): 52 to 86 s each on 8 vCPUs (AMD EPYC).", "RPBE relaxation of a bulk metal in the DFT code, 2 runs (1 atoms): 7 s each on 8 vCPUs (AMD EPYC).", "RPBE relaxation of a clean slab (10 atoms): 12 s on 16 vCPUs (AMD EPYC).", "RPBE relaxation of whole layers, with the search for lower states, in the DFT code, 4 runs (11 to 13 atoms): 89 to 116 s each on 8 vCPUs (AMD EPYC).", "RPBE relaxation of whole layers from a shifted start, with no symmetry, in the DFT code, 4 runs (11 to 13 atoms): 44 to 71 s each on 8 vCPUs (AMD EPYC).", "r²SCAN+rVV10 single point of a clean slab, with the search for lower states, in the DFT code (10 atoms): 193 s on 16 vCPUs (AMD EPYC).", "r²SCAN+rVV10 states of a free atom in the DFT code (1 atoms): 25 s on 8 vCPUs (AMD EPYC).", "PBEsol single point of a clean slab, with the search for lower states, in the DFT code (10 atoms): 49 s on 16 vCPUs (AMD EPYC).", "PBEsol states of a free atom in the DFT code (1 atoms): 10 s on 8 vCPUs (AMD EPYC).", "rev-vdW-DF2 single point of a clean slab, with the search for lower states, in the DFT code (10 atoms): 43 s on 16 vCPUs (AMD EPYC).", "rev-vdW-DF2 states of a free atom in the DFT code (1 atoms): 18 s on 8 vCPUs (AMD EPYC).", "RPBE single point of a clean slab, with the search for lower states, in the DFT code (10 atoms): 49 s on 16 vCPUs (AMD EPYC).", "RPBE states of a free atom in the DFT code (1 atoms): 9 s on 8 vCPUs (AMD EPYC)."]}